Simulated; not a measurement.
{"formula": "FrCuF3", "space_group": "P4/mbm", "property": "effective masses", "method": {"name": "r²SCAN without spin–orbit coupling or phonons, as the bare bands' conductivity masses, averaged over each edge's carriers at 300 K", "program": "The DFT code and BoltzTraP2 26.3.1"}, "notes": ["A carrier's mass is the harmonic mean over directions.", "The distance to the next band is the least at one k-point, among the states within 0.1 eV of the edge.", "The moments are held in their order, which a real crystal may have lost at 300 K. Another order, even of nearly the same energy, can halve or double a heavy mass.", "Values are capped at 50 mₑ. A heavier mass is only rough, and the interpolation's noise can make it far too light.", "The remaining notes are on the crystal's structure and ground state.", "Nearly all the compounds of Fr from which the hull is built are copies of like elements' compounds, so a missing competing phase is likelier than usual.", "r²SCAN can choose the wrong magnetic order, or give one to a crystal that really has none."], "caution": "Some of these results are doubtful; see the notes after them.", "structure": {"cell": {"a": 6.66, "c": 3.947}, "sites": [["Fr", "2a", 0, 0, 0], ["Cu", "2c", 0, 0.5, 0.5], ["F", "2d", 0, 0.5, 0], ["F", "4h", 0.1956, 0.6956, 0.5]], "relaxed_in": "r²SCAN", "starting_structure": "a guess, made by putting other elements into another crystal's structure, with its cell estimated from like compounds, by learned potentials and a fit to DFT's volumes"}, "values": {"electron_mass_mₑ": 3.7, "electron_masses_by_direction_mₑ": {"in the ab plane": 8.4, "along c": 1.7}, "electron_density_of_states_mass_mₑ": 4.3, "effective_density_of_conduction_states_at_300_K_per_cm3": 2.3e+20, "distance_to_the_next_conduction_band_of_its_spin_eV": 0.04, "hole_mass_mₑ": 5.5, "hole_masses_by_direction_mₑ": {"in the ab plane": 3.8, "along c": "over 50"}, "hole_density_of_states_mass_mₑ": 4.9, "effective_density_of_valence_states_at_300_K_per_cm3": 2.7e+20, "distance_to_the_next_valence_band_of_its_spin_eV": 0.15}, "ground_state": {"method": "r²SCAN", "program": "dft", "energy_above_hull_meV_per_atom": 10, "magnetic_order": "antiferromagnetic"}, "notes_on_the_results": {"notes": ["Holes: 3.76 mₑ in the ab plane and 57 along c, with a harmonic mean of 5.46. Their density-of-states mass, with all bands and valleys, is 4.89 mₑ. At the edge's own wavevector, the next band of its spin lies 0.25 eV lower. Among the states within 0.1 eV of the edge, that vertical distance falls to about 0.15 eV.", "The gap of these bands, 2.03 eV, is well under HSE06's, 4.94, but HSE06 can overstate the gaps of such compounds, so either may be the nearer.", "The magnetic cell is twice as large as the crystal's primitive cell. That folds the bands, so the next band can be the same one, brought from another wavevector.", "The remaining notes are on the crystal's structure and ground state.", "Without a U, the gap in r²SCAN of a compound with moments on an open d shell can be several times too narrow."], "on_the_method": {"known_error": "We have no test on magnets or on bands as narrow as its electrons' and holes', whose masses depend strongly on the functional, and whose real carriers often hop as small polarons."}}, "run_times": {"this_property": ["r²SCAN single point with band energies, 5 runs (20 atoms, 108 k-points, spin-polarised): from 28 s (bands at 24 k-points) to 3.9 min (bands at 320 k-points) on 16 vCPUs (Intel Xeon), summing to 11 min.", "BoltzTraP2, band interpolation and Boltzmann transport (20 atoms, 18 bands, 233 irreducible k-points): 7 s on 4 vCPUs (AMD EPYC).", "Together these used 2.8 vCPU-hours."]}}